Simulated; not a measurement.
{"series": "Diffusion of Br along grain boundaries of Cu (fcc)", "what_changes": "the boundary", "about": "These values are gathered from the members' own records, and the series may have further members that aren't given here. A pair of members is compared in the methods that have both. The methods disagree on it if two put it in opposite orders, each by more than any stated margin, and it's otherwise too close to tell if one is within that margin. Signs are counted likewise. A percentage is null where the mean size is within the margin. Agreement between methods doesn't show that they're right.", "quantities": [{"quantity": "activation energy in the easiest direction, in eV", "methods_and_checks": ["r²SCAN forms and saddles in the DFT code, from a learned potential's search, with the other methods as single points on those structures, scaled to their own lattices. They're at 0 K, with one defect in a small periodic cell. Each activation energy counts from the lowest state in its own cell, so a boundary that binds the mover can have a higher one than the crystal and still carry more. H, B, C, N and O were made to travel only as interstitials. This sort missed its lab check, of activation energies in metals. Differences between guests in one metal were off by 0.41 eV, or 148% of their measured size. Differences between metals' self-diffusion were off by 0.50 eV, or 54% of their measured size. Most guests' measurements are of the triple product, which includes segregation, and were compared with the route's top over the guest in the perfect crystal. The median of three of our higher-energy boundaries stood for a polycrystal. Each was taken in its easiest direction, though a real polycrystal needs the harder ones too."], "members": [{"member": "Σ3 (111)[1-10] symmetric tilt boundary", "r²SCAN": 1.39, "PBEsol": 1.56, "RPBE": 1.19}, {"member": "Σ11 (113)[1-10] symmetric tilt boundary", "r²SCAN": 1.17, "PBEsol": 1.25, "RPBE": 1.02}, {"member": "Σ5 (310)[001] symmetric tilt boundary", "r²SCAN": 1.26, "PBEsol": 1.22, "RPBE": 1.14}, {"member": "Σ5 (210)[001] symmetric tilt boundary", "note": "For Br in place of Cu, with one Cu vacancy, at the boundary: its highest hop along [001] moves 4 atoms at once, by 7.6 Å in all, in a cell only 8.8 Å wide, so its barrier may depend on that width. For Br as an interstitial, or on a site beside an interstitial Cu atom, at the boundary: in this narrow cell it can travel through its periodic image, by a closed row of displaced atoms or by leaving a part of itself behind, which is no lone defect's route. Such forms, and the hops whose proposed paths do so, were set aside. ", "r²SCAN": 1.27, "PBEsol": 1.17, "RPBE": 1.09}], "agreement": {"margin": 0.05, "all methods": {"on_each_member's_sign": {"agree": 4, "disagree": 0}, "on_each_pair's_order": {"agree": 2, "disagree": 1, "too_close_to_tell": 3}}, "PBEsol against r²SCAN": {"on_each_member's_sign": {"agree": 4, "disagree": 0}, "on_each_pair's_order": {"agree": 3, "disagree": 1, "too_close_to_tell": 2}, "mean_difference": 0.0275, "mean_absolute_difference_as_percent_of_the_mean_size": 7.7, "mean_absolute_difference_in_changes_between_members_as_percent_of_their_mean_size": 138.8}, "RPBE against r²SCAN": {"on_each_member's_sign": {"agree": 4, "disagree": 0}, "on_each_pair's_order": {"agree": 4, "disagree": 0, "too_close_to_tell": 2}, "mean_difference": -0.162, "mean_absolute_difference_as_percent_of_the_mean_size": 12.8, "mean_absolute_difference_in_changes_between_members_as_percent_of_their_mean_size": 40.3}}}, {"quantity": "segregation energy of the lowest state, in eV (negative where it's bound)", "methods_and_checks": ["r²SCAN forms and saddles in the DFT code, from a learned potential's search, with the other methods as single points on those structures, scaled to their own lattices. They're at 0 K, with one defect in a small periodic cell. Each activation energy counts from the lowest state in its own cell, so a boundary that binds the mover can have a higher one than the crystal and still carry more. H, B, C, N and O were made to travel only as interstitials. This sort missed its lab check, of activation energies in metals. Differences between guests in one metal were off by 0.41 eV, or 148% of their measured size. Differences between metals' self-diffusion were off by 0.50 eV, or 54% of their measured size. Most guests' measurements are of the triple product, which includes segregation, and were compared with the route's top over the guest in the perfect crystal. The median of three of our higher-energy boundaries stood for a polycrystal. Each was taken in its easiest direction, though a real polycrystal needs the harder ones too."], "members": [{"member": "Σ3 (111)[1-10] symmetric tilt boundary", "r²SCAN": 0.01, "PBEsol": 0.0, "RPBE": 0.02}, {"member": "Σ11 (113)[1-10] symmetric tilt boundary", "r²SCAN": -0.51, "PBEsol": -0.46, "RPBE": -0.44}, {"member": "Σ5 (310)[001] symmetric tilt boundary", "r²SCAN": -1.58, "PBEsol": -1.32, "RPBE": -1.35}, {"member": "Σ5 (210)[001] symmetric tilt boundary", "note": "For Br in place of Cu, with one Cu vacancy, at the boundary: its highest hop along [001] moves 4 atoms at once, by 7.6 Å in all, in a cell only 8.8 Å wide, so its barrier may depend on that width. For Br as an interstitial, or on a site beside an interstitial Cu atom, at the boundary: in this narrow cell it can travel through its periodic image, by a closed row of displaced atoms or by leaving a part of itself behind, which is no lone defect's route. Such forms, and the hops whose proposed paths do so, were set aside. ", "r²SCAN": -1.67, "PBEsol": -1.45, "RPBE": -1.44}], "agreement": {"margin": 0.05, "all methods": {"on_each_member's_sign": {"agree": 3, "disagree": 0, "too_close_to_tell": 1}, "on_each_pair's_order": {"agree": 6, "disagree": 0}}, "PBEsol against r²SCAN": {"on_each_member's_sign": {"agree": 3, "disagree": 0, "too_close_to_tell": 1}, "on_each_pair's_order": {"agree": 6, "disagree": 0}, "mean_difference": 0.13, "mean_absolute_difference_as_percent_of_the_mean_size": 14.3, "mean_absolute_difference_in_changes_between_members_as_percent_of_their_mean_size": 16.0}, "RPBE against r²SCAN": {"on_each_member's_sign": {"agree": 3, "disagree": 0, "too_close_to_tell": 1}, "on_each_pair's_order": {"agree": 6, "disagree": 0}, "mean_difference": 0.135, "mean_absolute_difference_as_percent_of_the_mean_size": 14.3, "mean_absolute_difference_in_changes_between_members_as_percent_of_their_mean_size": 13.4}}}, {"quantity": "activation energy in the easiest direction less the perfect crystal's, in eV", "methods_and_checks": ["r²SCAN forms and saddles in the DFT code, from a learned potential's search, with the other methods as single points on those structures, scaled to their own lattices. They're at 0 K, with one defect in a small periodic cell. Each activation energy counts from the lowest state in its own cell, so a boundary that binds the mover can have a higher one than the crystal and still carry more. H, B, C, N and O were made to travel only as interstitials. This sort missed its lab check, of activation energies in metals. Differences between guests in one metal were off by 0.41 eV, or 148% of their measured size. Differences between metals' self-diffusion were off by 0.50 eV, or 54% of their measured size. Most guests' measurements are of the triple product, which includes segregation, and were compared with the route's top over the guest in the perfect crystal. The median of three of our higher-energy boundaries stood for a polycrystal. Each was taken in its easiest direction, though a real polycrystal needs the harder ones too."], "members": [{"member": "Σ3 (111)[1-10] symmetric tilt boundary", "r²SCAN": -0.05, "PBEsol": -0.03, "RPBE": -0.05}, {"member": "Σ11 (113)[1-10] symmetric tilt boundary", "r²SCAN": -0.27, "PBEsol": -0.34, "RPBE": -0.23}, {"member": "Σ5 (310)[001] symmetric tilt boundary", "r²SCAN": -0.18, "PBEsol": -0.38, "RPBE": -0.11}, {"member": "Σ5 (210)[001] symmetric tilt boundary", "note": "For Br in place of Cu, with one Cu vacancy, at the boundary: its highest hop along [001] moves 4 atoms at once, by 7.6 Å in all, in a cell only 8.8 Å wide, so its barrier may depend on that width. For Br as an interstitial, or on a site beside an interstitial Cu atom, at the boundary: in this narrow cell it can travel through its periodic image, by a closed row of displaced atoms or by leaving a part of itself behind, which is no lone defect's route. Such forms, and the hops whose proposed paths do so, were set aside. ", "r²SCAN": -0.17, "PBEsol": -0.42, "RPBE": -0.15}], "agreement": {"margin": 0.05, "all methods": {"on_each_member's_sign": {"agree": 3, "disagree": 0, "too_close_to_tell": 1}, "on_each_pair's_order": {"agree": 3, "disagree": 1, "too_close_to_tell": 2}}, "PBEsol against r²SCAN": {"on_each_member's_sign": {"agree": 3, "disagree": 0, "too_close_to_tell": 1}, "on_each_pair's_order": {"agree": 3, "disagree": 1, "too_close_to_tell": 2}, "mean_difference": -0.125, "mean_absolute_difference_as_percent_of_the_mean_size": 80.6, "mean_absolute_difference_in_changes_between_members_as_percent_of_their_mean_size": 140.3}, "RPBE against r²SCAN": {"on_each_member's_sign": {"agree": 3, "disagree": 0, "too_close_to_tell": 1}, "on_each_pair's_order": {"agree": 5, "disagree": 0, "too_close_to_tell": 1}, "mean_difference": 0.0325, "mean_absolute_difference_as_percent_of_the_mean_size": 19.4, "mean_absolute_difference_in_changes_between_members_as_percent_of_their_mean_size": 34.3}}}, {"quantity": "activation energy of that mover's dilute flux in the easiest direction less the perfect crystal's, in eV (with the segregation energy counted)", "methods_and_checks": ["r²SCAN forms and saddles in the DFT code, from a learned potential's search, with the other methods as single points on those structures, scaled to their own lattices. They're at 0 K, with one defect in a small periodic cell. Each activation energy counts from the lowest state in its own cell, so a boundary that binds the mover can have a higher one than the crystal and still carry more. H, B, C, N and O were made to travel only as interstitials. This sort missed its lab check, of activation energies in metals. Differences between guests in one metal were off by 0.41 eV, or 148% of their measured size. Differences between metals' self-diffusion were off by 0.50 eV, or 54% of their measured size. Most guests' measurements are of the triple product, which includes segregation, and were compared with the route's top over the guest in the perfect crystal. The median of three of our higher-energy boundaries stood for a polycrystal. Each was taken in its easiest direction, though a real polycrystal needs the harder ones too."], "members": [{"member": "Σ3 (111)[1-10] symmetric tilt boundary", "r²SCAN": -0.04, "PBEsol": -0.03, "RPBE": -0.04}, {"member": "Σ11 (113)[1-10] symmetric tilt boundary", "r²SCAN": -0.79, "PBEsol": -0.79, "RPBE": -0.67}, {"member": "Σ5 (310)[001] symmetric tilt boundary", "r²SCAN": -1.76, "PBEsol": -1.69, "RPBE": -1.46}, {"member": "Σ5 (210)[001] symmetric tilt boundary", "note": "For Br in place of Cu, with one Cu vacancy, at the boundary: its highest hop along [001] moves 4 atoms at once, by 7.6 Å in all, in a cell only 8.8 Å wide, so its barrier may depend on that width. For Br as an interstitial, or on a site beside an interstitial Cu atom, at the boundary: in this narrow cell it can travel through its periodic image, by a closed row of displaced atoms or by leaving a part of itself behind, which is no lone defect's route. Such forms, and the hops whose proposed paths do so, were set aside. ", "r²SCAN": -1.84, "PBEsol": -1.87, "RPBE": -1.59}], "agreement": {"margin": 0.05, "all methods": {"on_each_member's_sign": {"agree": 3, "disagree": 0, "too_close_to_tell": 1}, "on_each_pair's_order": {"agree": 6, "disagree": 0}}, "PBEsol against r²SCAN": {"on_each_member's_sign": {"agree": 3, "disagree": 0, "too_close_to_tell": 1}, "on_each_pair's_order": {"agree": 6, "disagree": 0}, "mean_difference": 0.0125, "mean_absolute_difference_as_percent_of_the_mean_size": 2.5, "mean_absolute_difference_in_changes_between_members_as_percent_of_their_mean_size": 4.9}, "RPBE against r²SCAN": {"on_each_member's_sign": {"agree": 3, "disagree": 0, "too_close_to_tell": 1}, "on_each_pair's_order": {"agree": 6, "disagree": 0}, "mean_difference": 0.168, "mean_absolute_difference_as_percent_of_the_mean_size": 15.1, "mean_absolute_difference_in_changes_between_members_as_percent_of_their_mean_size": 16.2}}}]}